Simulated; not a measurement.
{"material": "Fm-3m ScSe(100) on F-43m ScAuSn(110)", "family": "metals on semiconductors and insulators", "design": {"substrate": "ScAuSn", "film": "ScSe", "fit": 1}, "method": "One abrupt interface between two stoichiometric slabs in vacuum, at 0 K, with the film strained to the substrate. Indices are on the axes of each space group's standard setting. Each crystal was relaxed beforehand in r²SCAN+rVV10 in VASP. The learned potential PET-MAD ranked its faces and endings, and with D3 chose the arrangement, and but for magnetic metals and some other magnets set the film's thinning and inner displacements and each slab's far face, which DFT holds as they are. r²SCAN+rVV10 in our DFT code (PAW, 480 eV, dipole correction) relaxed up to 6 Å on each side of the interface, and the same atoms of each slab alone, for up to three pairs of endings. The values are those of the pair with the highest work of separation less the cost of its two cuts, which is the potential's less what the bare slabs gain in DFT. Band edges are those of the unstrained bulk crystals in HSE06, plus any spin–orbit shift from r²SCAN in VASP, lined up by the atoms' potentials in each slab's middle, and followed to the interface along any field there.", "check_against_measurements": {"summary": "The barriers were compared with published measurements on 249 pairs, whatever face was measured and with a pair's two barriers related by its measured gap, and were 0.45 eV off for electrons and 0.53 for holes (root mean square), with the largest misses on wide gaps. Their differences between two substrates under one metal beat predicting none, though for electrons only narrowly without the gaps of over 5 eV, but those between two metals on one substrate didn't: they were 0.44 eV off against 0.38, though 70% of those measured at 0.2 eV or more had the right sign. The works were compared with those of 62 pairs, mostly from liquid drops on ceramics or glass and then raised by 28% (the median by which the solid metals' calculated surface energies exceed their liquids' measured surface tensions), and were 0.76 J/m² too high on average, most of all on nitrides, SiC and diamond, and their differences were worse than predicting none (1.04 against 0.54 J/m²). The dipole is unchecked. Where two metals' barriers were calculated to differ by 0.65 eV or more, the measured difference was typically a third of that, so a ranking of metals is the calculation's, and may not hold in real contacts. The 25 electron barriers that were calculated at 0.6 eV or less, with 1.5 eV or more for holes, were 0.5 eV too low on average. About a fifth of the library was added after this comparison: most of its magnets, ordered alloys and semimetals, every crystal of over 24 atoms, and those with Pr, Nd or a noble gas. Eleven electron barriers with those metals, seven of them Cr's, were then 0.77 eV off, or 0.43 without Cr on BN, which was 2.2 eV too low. Three more were stopped unfinished.", "properties": {"electron barrier": {"bar": "missed, with an error in a change of substrate of 0.63 eV, against a bar of 0.40 and 1.31 for predicting no change", "least_change_taken_as_resolved": "0.65 eV"}, "hole barrier": {"bar": "missed, with an error in a change of substrate of 0.80 eV, against a bar of 0.40 and 1.71 for predicting no change", "least_change_taken_as_resolved": "0.8 eV"}}, "failed": {"a barrier's change between two metals on one substrate": "an error of 0.44 eV, against a bar of 0.40 and 0.38 for predicting no change", "work of separation": "an error in a change of 1.04 J/m², against a bar of 0.45 and 0.54 for predicting no change"}}, "known_limit": "Against measurements of liquid metals on crystals with a gap, this method's works of separation did worse than predicting no change. They are those of ideal, clean faces, and can be many times the measured ones, above all on diamond, SiC and nitrides. Our DFT code often warns that a k-mesh, which is shifted off Γ, lacks the crystal's symmetry. For 107 bulk crystals with that warning, the HSE06 gaps were within 0.1 eV of VASP's. Its effect on the slabs is untested.", "warnings": ["Nothing tests how far the two crystals would react in time, or whether this interface could be grown. Other faces, endings or oxygen contents can give very different values."], "caution": "Some of these results are doubtful; see the notes after them.", "substrate": {"formula": "ScAuSn", "space_group": "F-43m", "lattice_lengths_A": [6.45, 6.45, 6.45], "face": "(110)", "cells_in_the_ending": 1, "outer_planes_before_relaxing": "ScAuSn, ScAuSn at 2.3 Å", "on_the_relaxed_bare_face": "each element's outermost atom lies at a depth of 0.0 Å for Sn, 0.3 Å for Sc and 0.3 Å for Au", "hse06_gap_eV": 0.16, "r2scan_rvv10_gap_without_spin_orbit_coupling_eV": 0.22, "spin_orbit_coupling_included": true, "bare_ionisation_energy_eV": 4.16, "bare_electron_affinity_eV": 4.01}, "film": {"formula": "ScSe", "space_group": "Fm-3m", "lattice_lengths_A": [5.454, 5.454, 5.454], "face": "(100)", "cells_in_the_ending": 1, "outer_planes_before_relaxing": "ScSe, ScSe at 2.7 Å", "on_the_relaxed_bare_face": "each element's outermost atom lies at a depth of 0.0 Å for Se and 0.5 Å for Sc", "note": "The lattice lengths are the unstrained crystal's, and the bare levels the strained film's.", "bare_work_function_eV": 3.16}, "fit": "6 cells of ScSe(100) on 3 of ScAuSn(110), with [011] along [1-1-2], in 88.2 Å² and 150 atoms; the film is strained by +2.4% and −3.4% in the plane and +0.4% along its normal", "values": {"electron_barrier_eV": 0.35, "hole_barrier_eV": -0.2, "work_of_separation_J_per_m2": 1.41, "shortest_distance_across_A": 2.74, "interface_dipole_eV": -1.2}, "standard_errors": {"electron_barrier_eV": 0.2, "hole_barrier_eV": 0.2, "interface_dipole_eV": 0.2}, "definitions": {"electron_barrier_eV": "The substrate's conduction edge less the Fermi level.", "hole_barrier_eV": "The Fermi level less the substrate's valence edge.", "work_of_separation_J_per_m2": "The energy to part the interface into two relaxed slabs, with the film still strained.", "shortest_distance_across_A": "The shortest distance between an atom of the substrate and one of the film.", "interface_dipole_eV": "How far joining raises the film's levels against the substrate's, from where a common vacuum level puts them.", "standard_errors": "Rough allowances for tied endings, a field in a slab, charge in r²SCAN's bands or a semimetal's gap on the k-mesh. They aren't statistical, and leave out the method's own error."}, "search": ["the learned potential PET-MAD, with D3's dispersion, relaxed 32 placings, and has a work of separation of 1.43 J/m² for this one", "ScAuSn ends, before relaxing and in one cell of its face, in ScAuSn, ScAuSn at 2.3 Å", "ScSe ends, before relaxing and in one cell of its face, in ScSe, ScSe at 2.7 Å"], "other_endings": [], "bonding": "shortest distance across 2.74 Å (Sc–Au, the film's atom first); contacts within 1.17 times their covalent radii and 0.7 Å of both atoms' shortest: Sc–Au 3.4 per nm² at 2.74–3.05 Å, Se–Sc 2.3 per nm² at 2.82–2.84 Å, Sc–Sn 4.5 per nm² at 2.83–3.39 Å, Sc–Sc 2.3 per nm² at 3.42 Å", "structure": {"cell_A": [[4.561, 6.45, 0.0], [-9.121, 6.45, 0.0], [0.0, 0.0, 48.0]], "symbols": "Sc Au Sn Sc Au Sn Sc Au Sn Sc Au Sn Sc Au Sn Sc Au Sn Sc Au Sn Sc Au Sn Sc Au Sn Sc Au Sn Sc Au Sn Sc Au Sn Sc Au Sn Sc Au Sn Sc Au Sn Sc Au Sn Sc Au Sn Sc Au Sn Sc Au Sn Sc Au Sn Sc Au Sn Sc Au Sn Sc Au Sn Sc Au Sn Sc Au Sn Sc Au Sn Sc Au Sn Sc Au Sn Sc Au Sn Sc Au Sn Sc Se Sc Se Sc Se Sc Se Sc Se Sc Se Sc Se Sc Se Sc Se Sc Se Sc Se Sc Se Sc Se Sc Se Sc Se Sc Se Sc Se Sc Se Sc Se Sc Se Sc Se Sc Se Sc Se Sc Se Sc Se Sc Se Sc Se Sc Se Sc Se Sc Se", "substrate_atoms": 90, "positions_from_the_learned_potential_A": [[-2.28, 9.73, 6.98], [-4.56, 11.41, 6.93], [-2.29, 6.58, 6.65], [-4.56, 6.45, 9.14], [-2.28, 8.03, 9.17], [-4.56, 9.65, 9.16], [-2.28, 9.67, 11.44], [-4.56, 11.29, 11.44], [-2.28, 6.45, 11.44], [-0.0, 6.45, 13.72], [-2.28, 8.06, 13.72], [-4.56, 9.67, 13.72], [-2.28, 9.67, 16.0], [-4.56, 4.84, 16.0], [-2.28, 6.45, 16.0], [-4.56, 6.45, 18.28], [-2.28, 8.06, 18.28], [-0.0, 9.67, 18.28], [-2.28, 9.67, 20.56], [-4.56, 11.29, 20.56], [-2.28, 6.45, 20.56], [-4.56, 6.45, 22.84], [-2.28, 8.06, 22.84], [-4.56, 9.67, 22.84], [-2.31, 9.6, 25.17], [-4.55, 11.31, 25.1], [-2.31, 6.41, 25.13], [-4.7, 6.22, 27.5], [-2.39, 7.79, 27.5], [-4.36, 9.83, 27.45], [2.28, 3.28, 6.98], [-0.0, 4.96, 6.93], [-6.85, 6.58, 6.65], [0.0, 0.0, 9.14], [-6.84, 8.03, 9.17], [-0.0, 3.2, 9.16], [2.28, 3.22, 11.44], [0.0, 4.84, 11.44], [-6.84, 6.45, 11.44], [-4.56, 6.45, 13.72], [-6.84, 8.06, 13.72], [0.0, 3.22, 13.72], [2.28, 3.22, 16.0], [-4.56, 11.29, 16.0], [-6.84, 6.45, 16.0], [0.0, 0.0, 18.28], [-6.84, 8.06, 18.28], [-4.56, 9.67, 18.28], [2.28, 3.22, 20.56], [0.0, 4.84, 20.56], [-6.84, 6.45, 20.56], [0.0, 0.0, 22.84], [-6.84, 8.06, 22.84], [0.0, 3.22, 22.84], [2.29, 3.26, 25.11], [-0.0, 4.87, 25.12], [-6.81, 6.46, 25.11], [-8.99, 6.6, 27.3], [-6.68, 8.14, 27.36], [0.05, 3.32, 27.43], [-2.28, 3.28, 6.98], [-4.56, 4.96, 6.93], [2.28, 6.58, 6.65], [0.0, 6.45, 9.14], [2.28, 8.03, 9.17], [-0.0, 9.65, 9.16], [-2.28, 3.22, 11.44], [-4.56, 4.84, 11.44], [2.28, 6.45, 11.44], [4.56, 6.45, 13.72], [-2.28, 1.61, 13.72], [-4.56, 3.22, 13.72], [-2.28, 3.22, 16.0], [-0.0, 4.84, 16.0], [2.28, 6.45, 16.0], [0.0, 6.45, 18.28], [-2.28, 1.61, 18.28], [-0.0, 3.22, 18.28], [-2.28, 3.22, 20.56], [-4.56, 4.84, 20.56], [2.28, 6.45, 20.56], [0.0, 6.45, 22.84], [2.28, 8.06, 22.84], [-4.56, 3.22, 22.84], [-2.26, 3.2, 25.15], [-4.57, 4.81, 25.09], [2.28, 6.45, 25.12], [0.04, 6.43, 27.52], [2.35, 7.98, 27.44], [-0.04, 9.53, 27.28], [-2.71, 6.4, 40.98], [-0.05, 6.93, 41.35], [-0.04, 6.93, 38.57], [-2.71, 6.39, 38.41], [-2.7, 6.4, 35.76], [-0.04, 6.94, 35.76], [-0.05, 6.9, 33.05], [-2.71, 6.41, 33.02], [-2.64, 6.49, 30.24], [0.0, 6.87, 30.31], [0.33, 4.25, 40.98], [2.99, 4.78, 41.35], [3.0, 4.78, 38.57], [0.34, 4.24, 38.41], [0.34, 4.26, 35.76], [3.0, 4.79, 35.76], [2.99, 4.79, 33.04], [0.34, 4.23, 33.05], [0.29, 4.14, 30.32], [2.91, 4.81, 30.33], [-5.75, 8.55, 40.98], [-3.09, 9.08, 41.35], [-3.08, 9.08, 38.57], [-5.75, 8.54, 38.41], [-5.74, 8.55, 35.76], [-3.08, 9.09, 35.76], [-3.08, 9.09, 33.16], [-5.76, 8.54, 32.97], [-5.77, 8.62, 29.92], [-3.08, 9.09, 30.53], [-0.43, 9.62, 40.98], [-2.33, 3.71, 41.35], [-2.32, 3.71, 38.57], [-0.42, 9.62, 38.41], [-0.42, 9.63, 35.76], [-2.32, 3.72, 35.76], [-2.32, 3.73, 33.08], [-0.42, 9.61, 32.99], [-0.44, 9.6, 30.09], [-2.36, 3.78, 30.4], [2.61, 7.47, 40.98], [0.71, 1.56, 41.35], [0.72, 1.56, 38.57], [2.62, 7.47, 38.41], [2.62, 7.48, 35.76], [0.72, 1.57, 35.76], [0.7, 1.54, 33.09], [2.6, 7.48, 32.99], [2.63, 7.56, 30.13], [0.72, 1.46, 30.4], [-3.47, 11.77, 40.98], [-5.37, 5.86, 41.35], [-5.36, 5.86, 38.57], [-3.47, 11.77, 38.41], [-3.46, 11.78, 35.76], [-5.36, 5.87, 35.76], [-5.35, 5.86, 33.02], [-3.46, 11.77, 33.01], [-3.54, 11.66, 30.19], [-5.34, 5.89, 30.24]], "relaxed_positions_A": [[-2.28, 9.73, 6.98], [-4.56, 11.41, 6.93], [-2.29, 6.58, 6.65], [-4.56, 6.45, 9.14], [-2.28, 8.03, 9.17], [-4.56, 9.65, 9.16], [-2.28, 9.67, 11.44], [-4.56, 11.29, 11.44], [-2.28, 6.45, 11.44], [0.0, 6.45, 13.72], [-2.28, 8.06, 13.72], [-4.56, 9.67, 13.72], [-2.28, 9.67, 16.0], [-4.56, 4.84, 16.0], [-2.28, 6.45, 16.0], [-4.56, 6.45, 18.28], [-2.28, 8.06, 18.28], [0.0, 9.67, 18.28], [-2.28, 9.67, 20.56], [-4.56, 11.29, 20.56], [-2.28, 6.45, 20.56], [-4.56, 6.45, 22.84], [-2.28, 8.06, 22.84], [-4.56, 9.67, 22.84], [-2.32, 9.61, 25.16], [-4.57, 11.3, 25.1], [-2.3, 6.42, 25.14], [-4.66, 6.24, 27.5], [-2.38, 7.8, 27.53], [-4.36, 9.86, 27.48], [2.28, 3.28, 6.98], [-0.0, 4.96, 6.93], [-6.85, 6.58, 6.65], [0.0, 0.0, 9.14], [-6.84, 8.03, 9.17], [-0.0, 3.2, 9.16], [2.28, 3.22, 11.44], [0.0, 4.84, 11.44], [-6.84, 6.45, 11.44], [-4.56, 6.45, 13.72], [-6.84, 8.06, 13.72], [0.0, 3.22, 13.72], [2.28, 3.22, 16.0], [-4.56, 11.29, 16.0], [-6.84, 6.45, 16.0], [0.0, 0.0, 18.28], [-6.84, 8.06, 18.28], [-4.56, 9.67, 18.28], [2.28, 3.22, 20.56], [0.0, 4.84, 20.56], [-6.84, 6.45, 20.56], [0.0, 0.0, 22.84], [-6.84, 8.06, 22.84], [0.0, 3.22, 22.84], [2.29, 3.25, 25.13], [-0.0, 4.86, 25.12], [-6.82, 6.44, 25.1], [-9.04, 6.63, 27.26], [-6.71, 8.11, 27.38], [0.01, 3.32, 27.45], [-2.28, 3.28, 6.98], [-4.56, 4.96, 6.93], [2.28, 6.58, 6.65], [0.0, 6.45, 9.14], [2.28, 8.03, 9.17], [-0.0, 9.65, 9.16], [-2.28, 3.22, 11.44], [-4.56, 4.84, 11.44], [2.28, 6.45, 11.44], [4.56, 6.45, 13.72], [-2.28, 1.61, 13.72], [-4.56, 3.22, 13.72], [-2.28, 3.22, 16.0], [0.0, 4.84, 16.0], [2.28, 6.45, 16.0], [0.0, 6.45, 18.28], [-2.28, 1.61, 18.28], [0.0, 3.22, 18.28], [-2.28, 3.22, 20.56], [-4.56, 4.84, 20.56], [2.28, 6.45, 20.56], [0.0, 6.45, 22.84], [2.28, 8.06, 22.84], [-4.56, 3.22, 22.84], [-2.26, 3.21, 25.14], [-4.58, 4.82, 25.08], [2.26, 6.46, 25.12], [0.01, 6.44, 27.52], [2.31, 7.98, 27.46], [-0.04, 9.56, 27.27], [-2.71, 6.37, 41.03], [-0.05, 6.9, 41.4], [-0.04, 6.9, 38.61], [-2.71, 6.36, 38.46], [-2.7, 6.37, 35.81], [-0.04, 6.91, 35.81], [-0.04, 6.88, 33.04], [-2.69, 6.37, 33.05], [-2.65, 6.47, 30.26], [0.0, 6.83, 30.31], [0.33, 4.22, 41.03], [2.99, 4.75, 41.4], [3.0, 4.75, 38.61], [0.33, 4.21, 38.46], [0.34, 4.22, 35.81], [3.0, 4.76, 35.81], [3.0, 4.77, 33.07], [0.35, 4.21, 33.1], [0.32, 4.11, 30.37], [2.94, 4.77, 30.39], [-5.75, 8.52, 41.03], [-3.09, 9.05, 41.4], [-3.08, 9.05, 38.61], [-5.75, 8.51, 38.46], [-5.74, 8.52, 35.81], [-3.08, 9.06, 35.81], [-3.07, 9.06, 33.17], [-5.74, 8.52, 33.01], [-5.7, 8.59, 29.91], [-3.05, 9.09, 30.57], [-0.43, 9.59, 41.03], [-2.33, 3.68, 41.4], [-2.32, 3.68, 38.61], [-0.43, 9.59, 38.46], [-0.42, 9.6, 35.81], [-2.32, 3.69, 35.81], [-2.31, 3.69, 33.09], [-0.41, 9.59, 33.02], [-0.4, 9.55, 30.08], [-2.34, 3.74, 30.43], [2.61, 7.44, 41.03], [0.71, 1.53, 41.4], [0.72, 1.53, 38.61], [2.62, 7.44, 38.46], [2.62, 7.45, 35.81], [0.72, 1.54, 35.81], [0.71, 1.53, 33.08], [2.61, 7.45, 33.02], [2.66, 7.48, 30.13], [0.74, 1.46, 30.4], [-3.47, 11.74, 41.03], [-5.37, 5.83, 41.4], [-5.37, 5.83, 38.61], [-3.47, 11.74, 38.46], [-3.46, 11.75, 35.81], [-5.36, 5.84, 35.81], [-5.33, 5.83, 32.99], [-3.45, 11.75, 33.05], [-3.52, 11.67, 30.22], [-5.33, 5.84, 30.23]], "largest_force_eV_per_A": 0.015}, "notes_on_the_results": {"warnings": ["Alone, the slab of ScAuSn has states deep in its gap, as a face that isn't fully reconstructed does. Its bare levels, the dipole and the work may therefore be far from a real surface's, and so may the line-up where the crystals hardly bond.", "The Fermi level has reached r²SCAN's own valence band, whose carriers hold it back, so the barriers are less sure. The edges are read just behind the relaxed atoms.", "A negative barrier's size isn't reliable, since the edges were corrected after the charge had settled, and the k-mesh misses the band's extremum. It means that there is little or no barrier, and that the other is about the gap."]}, "run_times": ["structure search with the learned potential PET-MAD and D3 (150 atoms): 93 s on 16 vCPUs (AMD EPYC).", "r²SCAN+rVV10 potentials and edges of a bulk crystal in our DFT code (3 atoms): 4 s on 16 vCPUs (AMD EPYC).", "HSE06 band edges of a bulk crystal in our DFT code (3 atoms): 10 s on 16 vCPUs (AMD EPYC).", "r²SCAN+rVV10 relaxation of a slab in our DFT code, 3 runs (60 to 150 atoms): 84 to 380 s each on 16 vCPUs (AMD EPYC, Intel Xeon).", "r²SCAN+rVV10 single point of a slab in our DFT code (150 atoms): 248 s on 60 vCPUs (AMD EPYC).", "r²SCAN+rVV10 single point of a slab in our DFT code, 2 runs (60 to 90 atoms): 98 to 118 s each on 16 vCPUs (AMD EPYC, Intel Xeon)."]}